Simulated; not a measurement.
{"material": "Fm-3m HfO₂(111) on P-3m1 Pr₂O₂S(0001)", "family": "junctions of semiconductors and insulators", "design": {"substrate": "Pr2O2S", "film": "HfO2 Fm-3m", "fit": 1}, "method": "One abrupt interface between two stoichiometric slabs in vacuum, at 0 K, with the film strained to the substrate. Indices are on the axes of each space group's standard setting. Each crystal was relaxed beforehand in r²SCAN+rVV10 in VASP. The learned potential PET-MAD ranked its faces and endings, and with D3 chose the arrangement, and but for magnetic metals and some other magnets set the film's thinning and inner displacements and each slab's far face, which DFT holds as they are. r²SCAN+rVV10 in our DFT code (PAW, 480 eV, dipole correction) relaxed up to 6 Å on each side of the interface, and the same atoms of each slab alone, for up to three pairs of endings. The values are those of the pair with the highest work of separation less the cost of its two cuts, which is the potential's less what the bare slabs gain in DFT. Band edges are those of the unstrained bulk crystals in HSE06, plus any spin–orbit shift from r²SCAN in VASP, lined up by the atoms' potentials in each slab's middle, and followed to the interface along any field there.", "check_against_measurements": {"summary": "The valence offsets were compared with published measurements on 103 pairs, whatever face was measured, and the conduction offsets on 40, many of them derived from measured gaps. They were 0.91 and 0.93 eV off (root mean square). Half of the valence offsets were within 0.38 eV, but 19 missed by over 1 eV, and the worst by 3.9 eV. Sorted afterwards, those with a face that is said to be made neutral by a partly filled plane, or with a warning of a field, did no better than predicting no change, and those with a gap of over 6 eV were about 1.2 eV off. The work and the dipole are unchecked. About a fifth of the library was added after this comparison: most of its magnets, ordered alloys and semimetals, every crystal of over 24 atoms, and those with Pr, Nd or a noble gas.", "properties": {"valence offset": {"bar": "missed, with a mean error in a change of 0.92 eV, against a bar of 0.35 and 1.76 for predicting no change", "least_change_taken_as_resolved": "0.95 eV"}, "conduction offset": {"bar": "missed, with a mean error in a change of 0.70 eV, against a bar of 0.35 and 1.42 for predicting no change", "least_change_taken_as_resolved": "0.95 eV"}}}, "known_limit": "Our DFT code often warns that a k-mesh, which is shifted off Γ, lacks the crystal's symmetry. For 107 bulk crystals with that warning, the HSE06 gaps were within 0.1 eV of VASP's. Its effect on the slabs is untested.", "warnings": ["The 4f electrons of Pr are held in the core, as for a trivalent atom, by pslibrary's PAW files with an added f projector that was set by agreement with VASP.", "In real Pr₂O₂S, 4f levels can lie inside this gap, which may then be narrower by over 1 eV, with a higher valence edge, and neither code has them.", "Nothing tests how far the two crystals would react in time, or whether this interface could be grown. Other faces, endings or oxygen contents can give very different values."], "substrate": {"formula": "Pr2O2S", "space_group": "P-3m1", "lattice_lengths_A": [3.997, 3.997, 6.865], "face": "(0001)", "cells_in_the_ending": 1, "outer_planes_before_relaxing": "O, Pr at 0.6 Å, S at 2.5 Å", "on_the_relaxed_bare_face": "each element's outermost atom lies at a depth of 0.0 Å for O, 0.6 Å for Pr and 2.5 Å for S", "hse06_gap_eV": 3.88, "r2scan_rvv10_gap_without_spin_orbit_coupling_eV": 3.16, "spin_orbit_coupling_included": true, "bare_ionisation_energy_eV": 5.63, "bare_electron_affinity_eV": 1.76}, "film": {"formula": "HfO2", "space_group": "Fm-3m", "lattice_lengths_A": [5.038, 5.038, 5.038], "face": "(111)", "cells_in_the_ending": 1, "outer_planes_before_relaxing": "O, Hf at 0.7 Å, O at 1.5 Å, O at 2.9 Å", "on_the_relaxed_bare_face": "each element's outermost atom lies at a depth of 0.0 Å for O and 0.8 Å for Hf", "note": "The lattice lengths are the unstrained crystal's, and the bare levels the strained film's.", "hse06_gap_eV": 5.43, "r2scan_rvv10_gap_without_spin_orbit_coupling_eV": 4.29, "spin_orbit_coupling_included": true, "bare_ionisation_energy_eV": 8.04, "bare_electron_affinity_eV": 2.61}, "fit": "4 cells of HfO₂(111) on 3 of Pr₂O₂S(0001), with [1-10] along [1-100], in 41.5 Å² and 129 atoms; the film is strained by −2.8% and −2.8% in the plane and +3.6% along its normal", "values": {"valence_offset_eV": -1.5, "conduction_offset_eV": 0.05, "work_of_separation_J_per_m2": 1.0, "shortest_distance_across_A": 2.08, "interface_dipole_eV": 0.91, "alignment": "between types I and II, as the two conduction edges are nearly level"}, "standard_errors": {}, "definitions": {"valence_offset_eV": "The film's valence edge less the substrate's.", "conduction_offset_eV": "The film's conduction edge less the substrate's.", "work_of_separation_J_per_m2": "The energy to part the interface into two relaxed slabs, with the film still strained.", "shortest_distance_across_A": "The shortest distance between an atom of the substrate and one of the film.", "interface_dipole_eV": "How far joining raises the film's levels against the substrate's, from where a common vacuum level puts them."}, "search": ["the learned potential PET-MAD, with D3's dispersion, relaxed 32 placings, and has a work of separation of 1.09 J/m² for this one", "Pr₂O₂S ends, before relaxing and in one cell of its face, in O, Pr at 0.6 Å, S at 2.5 Å", "HfO₂ ends, before relaxing and in one cell of its face, in O, Hf at 0.7 Å, O at 1.5 Å, O at 2.9 Å", "the potential has no spin, and was given La in place of Pr"], "other_endings": [], "bonding": "shortest distance across 2.08 Å (Hf–O, the film's atom first); contacts within 1.17 times their covalent radii and 0.7 Å of both atoms' shortest: Hf–O 2.4 per nm² at 2.08 Å, O–Pr 7.2 per nm² at 2.80–2.82 Å", "structure": {"cell_A": [[0.0, 6.923, 0.0], [-5.995, -3.461, 0.0], [0.0, 0.0, 56.0]], "symbols": "O Pr S Pr O O Pr S Pr O O Pr S Pr O O Pr S Pr O O Pr S Pr O O Pr S Pr O O Pr S Pr O O Pr S Pr O O Pr S Pr O O Hf O O Hf O O Hf O O Hf O O Hf O O Hf O O Hf O O Hf O O Hf O O Hf O O Hf O O Hf O O Hf O O Hf O O Hf O O Hf O O Hf O O Hf O O Hf O O Hf O O Hf O O Hf O O Hf O O Hf O O Hf O O Hf O O Hf O O Hf O", "substrate_atoms": 45, "positions_from_the_learned_potential_A": [[-4.0, 2.3, 7.54], [-2.0, 1.15, 8.12], [-4.0, 0.0, 10.1], [-4.0, 2.31, 12.07], [-2.0, 1.15, 12.72], [-4.0, 2.31, 14.5], [-2.0, 1.15, 15.12], [-4.0, 0.0, 17.04], [-4.0, 2.31, 18.97], [-2.0, 1.15, 19.59], [-4.0, 2.31, 21.36], [-2.0, 1.16, 22.04], [-3.99, -0.06, 23.95], [-4.04, 2.27, 25.96], [-2.0, 1.15, 26.26], [-0.0, 2.3, 7.54], [-4.0, -2.31, 8.12], [-0.0, 0.0, 10.1], [-0.01, 2.31, 12.07], [-4.0, -2.31, 12.72], [-0.0, 2.31, 14.5], [-4.0, -2.31, 15.12], [0.0, 0.0, 17.04], [-0.0, 2.31, 18.97], [-4.0, -2.31, 19.59], [-0.0, 2.31, 21.36], [-4.0, -2.31, 22.03], [-5.95, -3.42, 23.95], [-0.02, 2.36, 25.94], [-4.01, -2.3, 26.87], [-2.0, 5.77, 7.54], [-0.01, 4.61, 8.12], [-2.0, 3.46, 10.1], [-2.0, -1.16, 12.07], [-0.0, 4.62, 12.72], [-2.0, 5.77, 14.5], [-0.0, 4.62, 15.12], [-2.0, 3.46, 17.04], [-2.0, 5.77, 18.97], [-0.0, 4.62, 19.59], [-2.0, 5.77, 21.36], [-0.0, 4.62, 22.04], [-2.06, 3.49, 23.95], [-1.95, 5.76, 25.95], [-0.0, 4.62, 26.14], [-0.02, 1.17, 48.46], [-1.02, -0.57, 47.61], [-5.02, 2.9, 46.83], [-1.02, -0.57, 45.42], [-5.02, 2.89, 44.64], [-0.02, 1.16, 43.86], [-5.02, 2.9, 42.39], [-0.02, 1.17, 41.61], [-1.02, -0.57, 40.83], [-0.02, 1.17, 39.37], [-1.02, -0.57, 38.6], [-5.02, 2.9, 37.82], [-1.02, -0.57, 36.36], [-5.02, 2.9, 35.58], [-0.02, 1.17, 34.8], [-5.06, 2.8, 33.3], [-0.01, 1.16, 32.6], [-1.09, -0.44, 31.7], [-5.79, -2.31, 30.14], [-1.01, -0.57, 29.62], [-5.05, 2.68, 28.5], [-0.02, 4.63, 48.46], [-1.02, 2.89, 47.61], [-5.02, -0.57, 46.83], [-1.02, 2.89, 45.42], [-5.02, -0.57, 44.64], [-0.02, 4.63, 43.86], [-5.02, -0.57, 42.39], [-0.02, 4.63, 41.61], [-1.02, 2.9, 40.83], [-0.02, 4.63, 39.37], [-1.02, 2.9, 38.6], [-5.02, -0.57, 37.82], [-1.02, 2.9, 36.36], [-5.02, -0.57, 35.58], [-0.02, 4.63, 34.8], [-5.06, -0.48, 33.3], [-0.02, 4.62, 32.58], [-1.07, 2.76, 31.69], [-0.02, 4.63, 30.44], [-1.01, 2.9, 29.62], [-5.16, -0.41, 28.51], [-3.02, -0.57, 48.46], [-4.02, -2.3, 47.61], [-2.02, 4.63, 46.83], [-4.02, -2.3, 45.42], [-2.02, 4.63, 44.64], [-3.02, -0.57, 43.86], [-2.02, 4.63, 42.39], [-3.02, -0.57, 41.61], [-4.02, -2.3, 40.83], [-3.02, -0.57, 39.37], [-4.02, -2.3, 38.6], [-2.02, 4.63, 37.82], [-4.02, -2.3, 36.36], [-2.02, 4.63, 35.58], [-3.02, -0.57, 34.8], [-1.92, 4.62, 33.29], [-3.03, -0.58, 32.58], [-4.02, -2.3, 32.09], [-3.13, -0.76, 30.16], [-4.01, -2.3, 28.94], [-1.81, 4.69, 28.49], [-3.02, 2.9, 48.46], [-4.02, 1.16, 47.61], [-2.02, 1.17, 46.83], [-4.02, 1.16, 45.42], [-2.02, 1.16, 44.64], [-3.02, 2.89, 43.86], [-2.02, 1.17, 42.39], [-3.02, 2.9, 41.61], [-4.02, 1.17, 40.83], [-3.02, 2.9, 39.37], [-4.02, 1.17, 38.6], [-2.02, 1.17, 37.82], [-4.02, 1.17, 36.36], [-2.02, 1.17, 35.58], [-3.02, 2.9, 34.8], [-2.02, 1.17, 33.4], [-3.02, 2.91, 32.57], [-3.87, 1.17, 31.69], [-3.11, 3.1, 30.17], [-4.02, 1.16, 29.62], [-2.02, 1.17, 28.89]], "relaxed_positions_A": [[-4.0, 2.3, 7.54], [-2.0, 1.15, 8.12], [-4.0, 0.0, 10.1], [-4.0, 2.31, 12.07], [-2.0, 1.15, 12.72], [-4.0, 2.31, 14.5], [-2.0, 1.15, 15.12], [-4.0, 0.0, 17.04], [-4.0, 2.31, 18.97], [-2.0, 1.15, 19.59], [-4.0, 2.31, 21.36], [-2.0, 1.15, 21.99], [-3.98, -0.05, 23.91], [-4.03, 2.28, 25.84], [-2.0, 1.15, 26.25], [-0.0, 2.3, 7.54], [-4.0, -2.31, 8.12], [-0.0, 0.0, 10.1], [-0.01, 2.31, 12.07], [-4.0, -2.31, 12.72], [0.0, 2.31, 14.5], [-4.0, -2.31, 15.12], [0.0, 0.0, 17.04], [0.0, 2.31, 18.97], [-4.0, -2.31, 19.59], [0.0, 2.31, 21.36], [-4.0, -2.31, 21.98], [-5.96, -3.42, 23.91], [-0.01, 2.36, 25.83], [-4.01, -2.3, 26.76], [-2.0, 5.77, 7.54], [-0.01, 4.61, 8.12], [-2.0, 3.46, 10.1], [-2.0, -1.16, 12.07], [0.0, 4.62, 12.72], [-2.0, 5.77, 14.5], [0.0, 4.62, 15.12], [-2.0, 3.46, 17.04], [-2.0, 5.77, 18.97], [0.0, 4.62, 19.59], [-2.0, 5.77, 21.36], [0.0, 4.62, 21.99], [-2.05, 3.48, 23.91], [-1.95, 5.75, 25.84], [-0.0, 4.61, 26.11], [-0.01, 1.16, 48.37], [-1.02, -0.57, 47.52], [-5.01, 2.89, 46.74], [-1.01, -0.57, 45.32], [-5.01, 2.89, 44.54], [-0.01, 1.16, 43.76], [-5.01, 2.89, 42.29], [-0.01, 1.16, 41.52], [-1.01, -0.57, 40.74], [-0.01, 1.16, 39.28], [-1.01, -0.57, 38.5], [-5.01, 2.89, 37.73], [-1.01, -0.57, 36.26], [-5.01, 2.89, 35.49], [-0.01, 1.16, 34.71], [-5.06, 2.8, 33.21], [0.0, 1.16, 32.47], [-1.09, -0.44, 31.6], [-5.78, -2.32, 30.09], [-1.0, -0.57, 29.53], [-5.02, 2.69, 28.43], [-0.01, 4.63, 48.37], [-1.02, 2.89, 47.52], [-5.01, -0.57, 46.74], [-1.01, 2.89, 45.32], [-5.01, -0.57, 44.54], [-0.01, 4.62, 43.76], [-5.01, -0.57, 42.29], [-0.01, 4.62, 41.52], [-1.01, 2.89, 40.74], [-0.01, 4.62, 39.28], [-1.01, 2.89, 38.5], [-5.01, -0.57, 37.73], [-1.01, 2.89, 36.26], [-5.01, -0.57, 35.49], [-0.01, 4.62, 34.71], [-5.06, -0.47, 33.21], [-0.01, 4.62, 32.48], [-1.07, 2.76, 31.6], [-0.02, 4.63, 30.35], [-1.01, 2.9, 29.52], [-5.15, -0.44, 28.43], [-3.01, -0.57, 48.37], [-4.01, -2.3, 47.52], [-2.01, 4.62, 46.74], [-4.01, -2.3, 45.32], [-2.01, 4.62, 44.54], [-3.01, -0.57, 43.76], [-2.01, 4.62, 42.29], [-3.01, -0.57, 41.52], [-4.01, -2.3, 40.74], [-3.01, -0.57, 39.28], [-4.01, -2.3, 38.5], [-2.01, 4.62, 37.73], [-4.01, -2.3, 36.26], [-2.01, 4.62, 35.49], [-3.01, -0.57, 34.71], [-1.9, 4.62, 33.2], [-3.02, -0.58, 32.45], [-4.02, -2.3, 32.02], [-3.13, -0.77, 30.11], [-4.0, -2.3, 28.84], [-1.82, 4.7, 28.42], [-3.01, 2.89, 48.37], [-4.01, 1.16, 47.52], [-2.01, 1.16, 46.74], [-4.01, 1.16, 45.32], [-2.01, 1.16, 44.54], [-3.01, 2.89, 43.76], [-2.01, 1.16, 42.29], [-3.01, 2.89, 41.52], [-4.01, 1.16, 40.74], [-3.01, 2.89, 39.28], [-4.01, 1.16, 38.5], [-2.01, 1.16, 37.73], [-4.01, 1.16, 36.26], [-2.01, 1.16, 35.49], [-3.01, 2.89, 34.71], [-2.02, 1.16, 33.31], [-3.02, 2.91, 32.44], [-3.87, 1.17, 31.6], [-3.1, 3.11, 30.11], [-4.01, 1.15, 29.52], [-2.02, 1.16, 28.87]], "largest_force_eV_per_A": 0.07}, "run_times": ["structure search with the learned potential PET-MAD and D3 (129 atoms): 194 s on 16 vCPUs (Intel Xeon).", "r²SCAN+rVV10 potentials and edges of a bulk crystal in our DFT code, 2 runs (3 to 5 atoms): 5 to 7 s each on 16 vCPUs (AMD EPYC, Intel Xeon).", "HSE06 band edges of a bulk crystal in our DFT code (5 atoms): 16 s on 16 vCPUs (AMD EPYC).", "HSE06 band edges of a bulk crystal in our DFT code (3 atoms): 8 s on 16 vCPUs (Intel Xeon).", "r²SCAN+rVV10 relaxation of a slab in our DFT code, 3 runs (45 to 129 atoms): 68 to 942 s each on 16 vCPUs (AMD EPYC, Intel Xeon).", "r²SCAN+rVV10 single point of a slab in our DFT code, 3 runs (45 to 129 atoms): 20 to 322 s each on 16 vCPUs (AMD EPYC, Intel Xeon)."]}